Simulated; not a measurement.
{"material": "P4/mmm CoPt(001) on F-43m TiPtGe(100)", "family": "metals on semiconductors and insulators", "design": {"substrate": "TiPtGe", "film": "CoPt", "fit": 1}, "method": "One abrupt interface between two stoichiometric slabs in vacuum, at 0 K, with the film strained to the substrate. Indices are on the axes of each space group's standard setting. Each crystal was relaxed beforehand in r²SCAN+rVV10 in VASP. The learned potential PET-MAD ranked its faces and endings, and with D3 chose the arrangement, and but for magnetic metals and some other magnets set the film's thinning and inner displacements and each slab's far face, which DFT holds as they are. r²SCAN+rVV10 in our DFT code (PAW, 480 eV, dipole correction) relaxed up to 6 Å on each side of the interface, and the same atoms of each slab alone, for up to three pairs of endings. The values are those of the pair with the highest work of separation less the cost of its two cuts, which is the potential's less what the bare slabs gain in DFT. Band edges are those of the unstrained bulk crystals in HSE06, plus any spin–orbit shift from r²SCAN in VASP, lined up by the atoms' potentials in each slab's middle, and followed to the interface along any field there.", "check_against_measurements": {"summary": "The barriers were compared with published measurements on 249 pairs, whatever face was measured and with a pair's two barriers related by its measured gap, and were 0.45 eV off for electrons and 0.53 for holes (root mean square), with the largest misses on wide gaps. Their differences between two substrates under one metal beat predicting none, though for electrons only narrowly without the gaps of over 5 eV, but those between two metals on one substrate didn't: they were 0.44 eV off against 0.38, though 70% of those measured at 0.2 eV or more had the right sign. The works were compared with those of 62 pairs, mostly from liquid drops on ceramics or glass and then raised by 28% (the median by which the solid metals' calculated surface energies exceed their liquids' measured surface tensions), and were 0.76 J/m² too high on average, most of all on nitrides, SiC and diamond, and their differences were worse than predicting none (1.04 against 0.54 J/m²). The dipole is unchecked. Where two metals' barriers were calculated to differ by 0.65 eV or more, the measured difference was typically a third of that, so a ranking of metals is the calculation's, and may not hold in real contacts. The 25 electron barriers that were calculated at 0.6 eV or less, with 1.5 eV or more for holes, were 0.5 eV too low on average. About a fifth of the library was added after this comparison: most of its magnets, ordered alloys and semimetals, every crystal of over 24 atoms, and those with Pr, Nd or a noble gas. Eleven electron barriers with those metals, seven of them Cr's, were then 0.77 eV off, or 0.43 without Cr on BN, which was 2.2 eV too low. Three more were stopped unfinished.", "properties": {"electron barrier": {"bar": "missed, with an error in a change of substrate of 0.63 eV, against a bar of 0.40 and 1.31 for predicting no change", "least_change_taken_as_resolved": "0.65 eV"}, "hole barrier": {"bar": "missed, with an error in a change of substrate of 0.80 eV, against a bar of 0.40 and 1.71 for predicting no change", "least_change_taken_as_resolved": "0.8 eV"}}, "failed": {"a barrier's change between two metals on one substrate": "an error of 0.44 eV, against a bar of 0.40 and 0.38 for predicting no change", "work of separation": "an error in a change of 1.04 J/m², against a bar of 0.45 and 0.54 for predicting no change"}}, "known_limit": "Against measurements of liquid metals on crystals with a gap, this method's works of separation did worse than predicting no change. They are those of ideal, clean faces, and can be many times the measured ones, above all on diamond, SiC and nitrides. Our DFT code often warns that a k-mesh, which is shifted off Γ, lacks the crystal's symmetry. For 107 bulk crystals with that warning, the HSE06 gaps were within 0.1 eV of VASP's. Its effect on the slabs is untested.", "warnings": ["Nothing tests how far the two crystals would react in time, or whether this interface could be grown. Other faces, endings or oxygen contents can give very different values."], "caution": "Some of these results are doubtful; see the notes after them.", "substrate": {"formula": "TiPtGe", "space_group": "F-43m", "lattice_lengths_A": [5.937, 5.937, 5.937], "face": "(100)", "cells_in_the_ending": 2, "outer_planes_before_relaxing": "Pt, Ti₂Ge₂ at 1.5 Å, Pt₂ at 3.0 Å", "on_the_relaxed_bare_face": "each element's outermost atom lies at a depth of 0.0 Å for Pt, 1.0 Å for Ge and 1.1 Å for Ti", "hse06_gap_eV": 1.5, "r2scan_rvv10_gap_without_spin_orbit_coupling_eV": 1.1, "spin_orbit_coupling_included": true, "bare_ionisation_energy_eV": 4.9, "bare_electron_affinity_eV": 3.39}, "film": {"formula": "CoPt", "space_group": "P4/mmm", "lattice_lengths_A": [2.672, 2.672, 3.711], "face": "(001)", "cells_in_the_ending": 1, "outer_planes_before_relaxing": "Pt, Co at 1.9 Å", "on_the_relaxed_bare_face": "each element's outermost atom lies at a depth of 0.0 Å for Pt and 1.8 Å for Co", "note": "The lattice lengths are the unstrained crystal's, and the bare levels the strained film's.", "bare_work_function_eV": 5.23}, "fit": "5 cells of CoPt(001) on 2 of TiPtGe(100), with [2-10] along [001], in 35.2 Å² and 88 atoms; the film is strained by −0.6% and −0.6% in the plane and +0.7% along its normal", "values": {"electron_barrier_eV": 0.95, "hole_barrier_eV": 0.56, "work_of_separation_J_per_m2": 3.35, "shortest_distance_across_A": 2.52, "interface_dipole_eV": 0.9}, "standard_errors": {}, "definitions": {"electron_barrier_eV": "The substrate's conduction edge less the Fermi level.", "hole_barrier_eV": "The Fermi level less the substrate's valence edge.", "work_of_separation_J_per_m2": "The energy to part the interface into two relaxed slabs, with the film still strained.", "shortest_distance_across_A": "The shortest distance between an atom of the substrate and one of the film.", "interface_dipole_eV": "How far joining raises the film's levels against the substrate's, from where a common vacuum level puts them."}, "search": ["the learned potential PET-MAD, with D3's dispersion, relaxed 32 placings of 2 pairs of endings, and has a work of separation of 3.83 J/m² for this one", "TiPtGe(100) is made neutral by a partly filled outer plane, and ends, before relaxing and in 2 cells of its face, in Pt, Ti₂Ge₂ at 1.5 Å, Pt₂ at 3.0 Å", "CoPt ends, before relaxing and in one cell of its face, in Pt, Co at 1.9 Å", "the potential has no spin, and was given Ni in place of Co", "in the search, ferromagnetic CoPt kept its bulk's structure throughout"], "other_endings": ["in the same DFT with CoPt ending in Co, Pt at 1.9 Å, which ranks 0.10 J/m² behind: electron barrier 0.99 eV, hole barrier 0.51 eV, dipole +0.14 eV and work of separation 3.31 J/m², with a bare work function of 4.52 eV for CoPt and Co–Ti nearest across (its joined cell's furthest atom, of Pt, moved 1.38 Å; less sure, for a field in a slab, states deep in a bare slab's gap and a rearranged joined cell)"], "bonding": "shortest distance across 2.52 Å (Pt–Ti, the film's atom first); contacts within 1.17 times their covalent radii and 0.7 Å of both atoms' shortest: Pt–Ti 19.9 per nm² at 2.52–2.85 Å, Pt–Ge 2.8 per nm² at 2.55 Å, Pt–Pt 11.3 per nm² at 2.69–3.06 Å", "structure": {"cell_A": [[4.198, 4.198, 0.0], [-4.198, 4.198, 0.0], [0.0, 0.0, 50.4]], "symbols": "Pt Ti Ge Ti Ge Pt Pt Ti Ge Ti Ge Pt Pt Ti Ge Ti Ge Pt Pt Ti Ge Ti Ge Pt Pt Ti Ge Ti Ge Pt Pt Ti Ge Ti Ge Pt Pt Ti Ge Ti Ge Pt Pt Ti Ge Ti Ge Pt Co Pt Co Pt Co Pt Co Pt Co Pt Co Pt Co Pt Co Pt Co Pt Co Pt Co Pt Co Pt Co Pt Co Pt Co Pt Co Pt Co Pt Co Pt Co Pt Co Pt", "substrate_atoms": 48, "positions_from_the_learned_potential_A": [[-0.01, 6.29, 6.56], [1.9, 2.1, 7.65], [-0.0, 4.06, 7.56], [-1.91, 2.1, 7.65], [-0.0, 0.12, 7.56], [-2.1, 4.2, 9.12], [2.1, 4.19, 9.12], [-0.0, 0.01, 10.57], [2.1, 6.29, 10.59], [0.0, 4.19, 10.57], [-2.1, 6.29, 10.59], [0.0, 6.3, 12.06], [0.0, 2.1, 12.06], [-2.1, 6.3, 13.54], [0.0, 4.2, 13.54], [-2.1, 2.1, 13.54], [0.0, 0.0, 13.54], [-2.1, 4.2, 15.02], [2.1, 4.2, 15.02], [-4.2, 4.2, 16.51], [-2.1, 2.1, 16.51], [0.0, 4.2, 16.51], [-2.1, 6.3, 16.51], [-0.0, 6.3, 17.99], [-0.0, 2.1, 17.99], [2.1, 2.1, 19.48], [0.0, 4.2, 19.48], [-2.1, 2.1, 19.48], [0.0, 0.0, 19.48], [-2.1, 4.2, 20.96], [2.1, 4.2, 20.96], [-4.2, 4.2, 22.45], [-2.1, 2.1, 22.45], [0.0, 4.2, 22.45], [-2.1, 6.3, 22.45], [0.0, 6.3, 23.93], [0.0, 2.1, 23.93], [2.08, 2.08, 25.44], [-0.04, 4.21, 25.42], [-2.07, 2.13, 25.37], [4.17, 4.19, 25.39], [-2.19, 4.2, 26.87], [2.12, 4.19, 26.83], [-0.16, 8.1, 28.72], [0.97, 6.08, 27.84], [-0.8, 4.8, 29.03], [1.45, 2.34, 28.41], [-1.01, 2.21, 28.55], [-1.61, 2.44, 43.84], [3.43, 4.96, 41.97], [-1.61, 2.44, 40.11], [3.43, 4.96, 38.24], [-1.61, 2.44, 36.37], [3.43, 4.96, 34.5], [-1.61, 2.44, 32.63], [3.43, 4.96, 30.76], [0.91, 1.6, 43.84], [-2.45, 4.12, 41.97], [0.91, 1.6, 40.11], [-2.45, 4.12, 38.24], [0.91, 1.6, 36.37], [-2.45, 4.12, 34.5], [0.91, 1.6, 32.63], [-2.45, 4.12, 30.76], [1.75, 4.12, 43.84], [-1.61, 6.64, 41.97], [1.75, 4.12, 40.11], [-1.61, 6.64, 38.24], [1.75, 4.12, 36.37], [-1.61, 6.64, 34.5], [1.75, 4.12, 32.63], [-1.61, 6.64, 30.76], [0.07, 7.48, 43.84], [0.91, 5.8, 41.97], [0.07, 7.48, 40.11], [0.91, 5.8, 38.24], [0.07, 7.48, 36.37], [0.91, 5.8, 34.5], [0.07, 7.48, 32.63], [0.91, 5.8, 30.76], [-0.77, 4.96, 43.84], [0.07, 3.28, 41.97], [-0.77, 4.96, 40.11], [0.07, 3.28, 38.24], [-0.77, 4.96, 36.37], [0.07, 3.28, 34.5], [-0.77, 4.96, 32.63], [0.07, 3.28, 30.76]], "relaxed_positions_A": [[-0.01, 6.29, 6.56], [1.9, 2.1, 7.65], [-0.0, 4.06, 7.56], [-1.91, 2.1, 7.65], [-0.0, 0.12, 7.56], [-2.1, 4.2, 9.12], [2.1, 4.19, 9.12], [-0.0, 0.01, 10.57], [2.1, 6.29, 10.59], [0.0, 4.19, 10.57], [-2.1, 6.29, 10.59], [0.0, 6.3, 12.06], [0.0, 2.1, 12.06], [-2.1, 6.3, 13.54], [0.0, 4.2, 13.54], [-2.1, 2.1, 13.54], [0.0, 0.0, 13.54], [-2.1, 4.2, 15.02], [2.1, 4.2, 15.02], [-4.2, 4.2, 16.51], [-2.1, 2.1, 16.51], [0.0, 4.2, 16.51], [-2.1, 6.3, 16.51], [0.0, 6.3, 17.99], [0.0, 2.1, 17.99], [2.1, 2.1, 19.48], [0.0, 4.2, 19.48], [-2.1, 2.1, 19.48], [0.0, 0.0, 19.48], [-2.1, 4.2, 20.96], [2.1, 4.2, 20.96], [-4.2, 4.2, 22.45], [-2.1, 2.1, 22.45], [0.0, 4.2, 22.45], [-2.1, 6.3, 22.45], [0.0, 6.3, 23.93], [0.0, 2.1, 23.93], [2.08, 2.09, 25.45], [-0.08, 4.2, 25.43], [-2.08, 2.13, 25.36], [4.13, 4.2, 25.41], [-2.23, 4.2, 26.91], [2.07, 4.2, 26.86], [-0.24, 8.13, 28.74], [0.97, 6.2, 27.77], [-0.66, 4.77, 28.96], [1.39, 2.24, 28.31], [-1.09, 2.21, 28.75], [-1.59, 2.43, 43.86], [3.45, 4.95, 41.99], [-1.59, 2.43, 40.12], [3.45, 4.95, 38.25], [-1.59, 2.43, 36.39], [3.45, 4.95, 34.51], [-1.64, 2.5, 32.69], [3.47, 4.94, 31.0], [0.93, 1.59, 43.86], [-2.42, 4.11, 41.99], [0.93, 1.59, 40.12], [-2.42, 4.11, 38.25], [0.93, 1.59, 36.39], [-2.43, 4.11, 34.54], [1.04, 1.56, 32.66], [-2.43, 4.1, 30.76], [1.77, 4.11, 43.86], [-1.59, 6.63, 41.99], [1.77, 4.11, 40.12], [-1.59, 6.63, 38.25], [1.77, 4.11, 36.39], [-1.58, 6.63, 34.54], [1.76, 4.09, 32.65], [-1.58, 6.65, 30.53], [0.09, 7.47, 43.86], [0.93, 5.79, 41.99], [0.09, 7.47, 40.12], [0.93, 5.79, 38.25], [0.09, 7.47, 36.39], [0.93, 5.78, 34.54], [0.07, 7.4, 32.65], [0.97, 5.8, 30.74], [-0.75, 4.95, 43.86], [0.09, 3.27, 41.99], [-0.75, 4.95, 40.12], [0.09, 3.27, 38.25], [-0.75, 4.95, 36.39], [0.09, 3.27, 34.51], [-0.72, 4.99, 32.61], [0.12, 3.27, 30.9]], "largest_force_eV_per_A": 0.073}, "notes_on_the_results": {"warnings": ["The slab of TiPtGe carries a field, by which its levels are put 0.23 eV lower at the interface than in its middle. The values are less sure for that.", "Alone, the slab of TiPtGe has states deep in its gap, as a face that isn't fully reconstructed does. Its bare levels, the dipole and the work may therefore be far from a real surface's, and so may the line-up where the crystals hardly bond.", "The joined cell has rearranged, moving an atom of Pt in TiPtGe by 1.6 Å, and another search could end elsewhere."]}, "run_times": ["structure search with the learned potential PET-MAD and D3 (88 atoms): 176 s on 16 vCPUs (Intel Xeon).", "r²SCAN+rVV10 potentials and edges of a bulk crystal in our DFT code (3 atoms): 5 s on 16 vCPUs (AMD EPYC).", "HSE06 band edges of a bulk crystal in our DFT code (3 atoms): 8 s on 16 vCPUs (AMD EPYC).", "r²SCAN+rVV10 relaxation of a slab in our DFT code, 6 runs (40 to 88 atoms): 105 to 4,323 s each on 16 vCPUs (AMD EPYC, Intel Xeon).", "r²SCAN+rVV10 single point of a slab in our DFT code, 2 runs (88 atoms): 970 to 1,244 s each on 60 vCPUs (Intel Xeon).", "r²SCAN+rVV10 single point of a slab in our DFT code, 3 runs (40 to 48 atoms): 59 to 90 s each on 16 vCPUs (AMD EPYC)."]}